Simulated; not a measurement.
{"formula": "Ni4Cu2Si7", "space_group": "C2/m", "property": "Bader charges", "method": {"name": "r²SCAN, with Bader's analysis of the density", "program": "our DFT code", "known_error": "In our tests on over 100 crystals, our DFT code's and VASP's mean charges of an element differed by 0.01 e in the median, and by about 0.3 e at most, in perchlorates, where our DFT code's match a calculation with all the electrons."}, "notes": ["Sites are numbered by element in the order of the structure's list, and are given only where an element's atoms differ by 0.05 e or more.", "A Bader charge is not an oxidation state: in a salt it's usually smaller, and in an alloy it also counts how the atoms share the space.", "Our own script averages the atoms' charges, and gives any maximum of the density on a bond between two like atoms of a non-metal or metalloid to those atoms.", "Electrons between the atoms, as in an electride, count as an atom's unless the density has a maximum there."], "values": {"mean_charges_e": {"Ni": -0.95, "Cu": 0.07, "Si": 0.52}, "charges_of_unlike_sites_e": {"Ni1": -1.07, "Ni2": -0.84, "Si1": 0.39, "Si2": 0.63, "Si3": 0.4, "Si4": 0.62}, "mean_basin_volumes_Å3": {"Ni": 13.1, "Cu": 13.3, "Si": 12.9}}, "structure": {"cell": {"a": 12.389, "b": 3.728, "c": 7.892, "beta": 111.57}, "sites": [["Ni", "4i", 0.1597, 0, 0.5994], ["Ni", "4i", 0.4945, 0, 0.8369], ["Cu", "4i", 0.3067, 0, 0.9101], ["Si", "2a", 0, 0, 0], ["Si", "4i", 0.0044, 0, 0.3328], ["Si", "4i", 0.3358, 0, 0.2252], ["Si", "4i", 0.335, 0, 0.5702]], "relaxed_in": "r²SCAN", "starting_structure": "a guess, made by putting other elements into another crystal's structure, and relaxing or resizing it with learned potentials"}, "ground_state": {"method": "r²SCAN", "program": "our DFT code", "energy_above_hull_meV_per_atom": 16, "magnetic_order": "none"}, "run_times": {"this_property": ["Our DFT code, r²SCAN single point with Bader charges (13 atoms, 525 k-points): 30 s on 16 vCPUs (AMD EPYC)."]}}